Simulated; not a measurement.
{"reaction": "MoH(O)2Br + AlH3 → MoH2(O)2 + AlH2Br", "what": "Exchange of ligands in the gas: Br on Mo changes places with H on the Al of AlH3.", "about": "One reaction of two uncharged molecules in the gas. The first is a precursor for atomic layer or chemical vapour deposition, a fragment of one or the product of its earlier exchanges, and the other a co-reactant, etchant, by-product or radical that it may meet. Such reactions run where doses overlap, and are only analogues of those on a surface. The reaction was listed by rule, so the same pair may react faster in another way, and its molecules may never have been made. Each is taken as a monomer, though some, such as BH3 and many of Al's, dimerise. Formulas show which atoms are joined, and no multiple bonds.", "method": {"program": "PySCF 2.15.1, in Gaussian basis sets with density fitting. Elements beyond Kr have scalar-relativistic core potentials, and lighter ones no relativity.", "search": "The learned potential OrbMol-v2 searched each molecule's shapes, conformers and spins. It sought the path from random guesses with the bonds half made, and by drawing the free molecules together, and followed each saddle down on both sides. Isomers of one complex are taken to interconvert freely.", "structures": "The lowest few forms of each molecule and the lowest path's saddles were relaxed in ωB97X-D3(BJ), in def2-TZVP with def2-SVP on C and H. So were that path's intermediates, and the reactants' complex and the deepest one where the potential binds them by over 34 kJ/mol, in one whole spin. That functional also gave the harmonic vibrations (by finite differences), the dipoles, the Mayer bond orders and the Hirshfeld charges, whose free atoms are spherical, spin-restricted Hartree–Fock ones.", "energies": "Single points on those structures in def2-TZVPD, with no counterpoise correction. ωB97M-V is the main method, and each molecule has the spin that is lowest in it. Open shells are unrestricted, and so is a singlet saddle, pair's complex or molecule with a partly filled d shell, where ωB97X-D3(BJ) finds that lower. Those states were tested for stability only in that functional, from which the others start. The d⁰ molecules of Cr, Ru and Os were tested too, unless a doubt says otherwise, but are taken as open shells only where all four functionals prefer that by 8 kJ/mol or more, since exact exchange favours it. Other singlet molecules are restricted and untested. r²SCAN has no exact exchange, and usually puts barriers too low. Spin–orbit coupling is left out, but for the levels of free O, OH and halogen atoms, which are from separate first-order PBE0 runs in our DFT code.", "CCSD(T)": "On restricted Hartree–Fock orbitals with a frozen core, in def2-TZVPP, plus MP2's change on going to def2-QZVPP. It isn't extrapolated to a complete basis. Transition metals' outer s and p shells, and the d shells of Ga to Br and In to I, are correlated in these valence bases with no counterpoise correction, which overbinds their saddles and complexes (by up to 26 kJ/mol, or 39%, in a few tests in MP2).", "thermal_terms": "Ideal gases at 1 bar, of rigid rotors with unscaled harmonic vibrations, each in one conformer. The entropy of modes under about 100 cm⁻¹ is damped by Grimme's formula. All the methods share these terms.", "rates": "Transition-state theory from the free reactants over each saddle, with Eckart's tunnelling. That is in series with their meeting, as hard spheres 5 Å across, and with the products' parting, by detailed balance with such a meeting (or for a single product, with its falling apart at kT/h). They're forward rates, in the limit of high pressure, with any complex in a steady state. An error of 10 kJ/mol changes one eightfold at 300 °C. The shared entropies' error can be tenfold too, and isn't in the spread."}, "known_errors": ["Against measurements on small molecules, ωB97M-V missed three of our five marks. Its reaction enthalpies are off by 7 kJ/mol on average (8%) in 27 cases with no transition metal, which passed, and by 20 (24%) in 14 with one, which missed. Its 16 rates of abstraction are off threefold on average, which passed. Its 12 other rates are off twentyfold, and their changes between like cases by 106%, which missed. The worst are its only two of transition metals: Ti(NMe2)4 with NH3 is ten million times too slow, for no known reason, and Fe(CO)4 with H2, which changes spin, 20,000 times too fast. Its 20 activation energies are off by 7 kJ/mol (42%), which missed. In that order CCSD(T), which lacks that Ti case, is off by 6%, 16%, elevenfold, eightfold and 21%. Four more cases have no calculated rate. Nearly all the rates are of silanes and germanes, and none is of Mo, W, Ru, Rh or Ir, nor of an exchange between centres, a silylation, an addition to an oxo or a transfer of O.", "In 47 random cases with a rate, most of them small, a separate search from other random starts gave one over ten times higher in 1 (2%), by 300,000 times, and over ten times lower in 2.", "DFT refines only the potential's lowest saddle for a stage, unless that fails. "], "molecules": {"MoH(O)2Br": {"spin": "singlet", "reacting_bonds": ["Mo–Br 2.39 Å, order 1.03"], "charges_e": ["Mo +0.83"], "dipole_D": 1.61, "symmetry_number": 1}, "AlH3": {"spin": "singlet", "reacting_bonds": ["Al–H 1.59 Å, order 0.95"], "charges_e": ["Al +0.49"], "dipole_D": 0.0, "symmetry_number": 6}, "MoH2(O)2": {"spin": "singlet", "reacting_bonds": ["Mo–H 1.72 Å, order 0.94"], "charges_e": ["Mo +0.86"], "dipole_D": 2.39, "symmetry_number": 2}, "AlH2Br": {"spin": "singlet", "reacting_bonds": ["Al–Br 2.25 Å, order 1.18"], "charges_e": ["Al +0.49"], "dipole_D": 1.27, "symmetry_number": 2}}, "reaction_enthalpy_at_298_K_kJ_mol": {"ωB97M-V": -12.7, "PW6B95-D3(BJ)": -5.0, "PBE0-D3(BJ)": -6.0, "r²SCAN-D4": -3.1, "CCSD(T)": -2.3, "range": "10.4 kJ/mol, of values near zero", "signs": "agree"}, "of_which_zero_point_kJ_mol": 3.9, "reaction_entropy_at_298_K_J_mol_K": 6.0, "ωB97M-V_reaction_free_energy_at_1_bar_kJ_mol": {"100 °C": -15.0, "200 °C": -15.5, "300 °C": -16.1, "400 °C": -16.6}, "paths": [{"whole_spin": "singlet", "tries": 64, "path": "The lowest found. A lower one may exist.", "stages": [{"saddle_between": "the reactants' complex and an intermediate that of the reacting bonds has only the old Mo–Br and the new Mo–H, by descents in DFT", "imaginary_mode_cm-1": "246i", "enthalpy_over_the_free_reactants_at_298_K_kJ_mol": {"ωB97M-V": -94.6, "PW6B95-D3(BJ)": -99.0, "PBE0-D3(BJ)": -99.8, "r²SCAN-D4": -97.9, "CCSD(T)": -87.3, "range": "12.5 kJ/mol, 13% of their mean size", "signs": "agree"}, "of_which_zero_point_kJ_mol": 10.7, "entropy_at_298_K_J_mol_K": -158.8, "parting": ["Mo–Br 2.43 Å, order 1.04", "Al–H 1.97 Å, order 0.28"], "forming": ["Mo–H 1.81 Å, order 0.65", "Al–Br 3.86 Å, order 0.00"], "other_bonds_between_the_two": ["Mo–Al 2.75 Å, order 0.24", "O–Al 1.87 Å, order 0.70"], "charge_on_the_first_reactants_atoms_e": -0.07, "structure_Å": "Mo 0.00 0.00 0.00; Br -1.21 2.10 0.01; H -0.35 -1.54 -0.51; O 1.11 0.16 -1.24; O 0.41 -0.54 1.62; Al -1.29 -1.09 2.18; H -1.43 -2.66 2.21; H -2.02 -0.03 3.08; H -1.70 -0.54 0.33"}, {"saddle_between": "an intermediate that of the reacting bonds has only the old Mo–Br and the new Mo–H and the products' complex, by descents in DFT", "imaginary_mode_cm-1": "21i", "enthalpy_over_the_free_reactants_at_298_K_kJ_mol": {"ωB97M-V": -135.5, "PW6B95-D3(BJ)": -130.0, "PBE0-D3(BJ)": -130.9, "r²SCAN-D4": -121.8, "CCSD(T)": -123.7, "range": "13.7 kJ/mol, 11% of their mean size", "signs": "agree"}, "of_which_zero_point_kJ_mol": 12.8, "entropy_at_298_K_J_mol_K": -151.4, "parting": ["Mo–Br 2.51 Å, order 0.98", "Al–H 4.17 Å, order 0.00"], "forming": ["Mo–H 1.66 Å, order 0.94", "Al–Br 4.53 Å, order 0.00"], "other_bonds_between_the_two": ["O–Al 1.73 Å, order 0.95"], "charge_on_the_first_reactants_atoms_e": -0.26, "structure_Å": "Mo 0.00 0.00 0.00; Br 2.23 -1.16 -0.06; H 1.16 0.86 0.82; O -0.51 1.31 -0.88; O -1.16 -0.76 1.18; Al -1.51 -1.97 2.36; H -2.13 -3.31 1.82; H 0.15 -0.97 -1.33; H -1.21 -1.59 3.86"}], "lowest_complexes_found": [{"what": "the products' complex", "enthalpy_over_the_free_reactants_at_298_K_kJ_mol": {"ωB97M-V": -191.5, "PW6B95-D3(BJ)": -184.7, "PBE0-D3(BJ)": -185.5, "r²SCAN-D4": -173.8, "range": "17.7 kJ/mol, 10% of their mean size", "signs": "agree"}, "entropy_at_298_K_J_mol_K": -152.1, "parting": ["Mo–Br 2.52 Å, order 0.80", "Al–H 3.86 Å, order 0.00"], "forming": ["Mo–H 1.68 Å, order 0.86", "Al–Br 2.58 Å, order 0.42"], "other_bonds_between_the_two": ["O–Al 1.81 Å, order 0.78"], "charge_on_the_first_reactants_atoms_e": -0.02}, {"what": "an intermediate that of the reacting bonds has only the old Mo–Br and the new Mo–H", "enthalpy_over_the_free_reactants_at_298_K_kJ_mol": {"ωB97M-V": -182.2, "PW6B95-D3(BJ)": -173.5, "PBE0-D3(BJ)": -175.5, "r²SCAN-D4": -166.0, "range": "16.2 kJ/mol, 9% of their mean size", "signs": "agree"}, "entropy_at_298_K_J_mol_K": -129.5, "parting": ["Mo–Br 2.44 Å, order 1.00", "Al–H 4.55 Å, order 0.00"], "forming": ["Mo–H 1.66 Å, order 0.90", "Al–Br 5.06 Å, order 0.00"], "other_bonds_between_the_two": ["O–Al 1.71 Å, order 1.01"], "charge_on_the_first_reactants_atoms_e": -0.25}, {"what": "the reactants' complex", "enthalpy_over_the_free_reactants_at_298_K_kJ_mol": {"ωB97M-V": -95.5, "PW6B95-D3(BJ)": -104.1, "PBE0-D3(BJ)": -104.1, "r²SCAN-D4": -107.0, "range": "11.5 kJ/mol, 11% of their mean size", "signs": "agree"}, "entropy_at_298_K_J_mol_K": -151.5, "parting": ["Mo–Br 2.38 Å, order 1.11", "Al–H 1.72 Å, order 0.50"], "forming": ["Mo–H 2.01 Å, order 0.42", "Al–Br 3.97 Å, order 0.00"], "other_bonds_between_the_two": ["Mo–Al 2.81 Å, order 0.23", "O–Al 1.92 Å, order 0.57"], "charge_on_the_first_reactants_atoms_e": 0.07}]}], "rates": {"°C": [100, 200, 300, 400], "log10_rate_constant_cm3_per_molecule_and_s": {"ωB97M-V": [-9.4, -9.3, -9.3, -9.3], "PW6B95-D3(BJ)": [-9.4, -9.4, -9.4, -9.4], "PBE0-D3(BJ)": [-9.4, -9.4, -9.4, -9.3], "r²SCAN-D4": [-9.5, -9.4, -9.4, -9.4], "CCSD(T)": [-9.5, -9.5, -9.4, -9.4], "range": [0.1, 0.2, 0.1, 0.1]}, "ωB97M-V_log10_chance_per_collision": [0.0, 0.0, 0.0, 0.0], "ωB97M-V_limited_at_300_°C_by": "the reactants' meeting, so this is only a ceiling, and the need to line up can make the real rate far lower", "ωB97M-V_tunnelling_factor_at_the_highest_saddle": [1.0, 1.0, 1.0, 1.0]}, "doubts": ["Some of these results are doubtful; see the notes after them."], "notes_on_the_results": {"doubts": ["Its highest saddle lies below the free reactants in electronic energy, where transition-state theory overstates the rate. No barrier was sought on the way into the complex before it.", "At 100 °C and 1 bar a complex's free energy in ωB97M-V is 120 kJ/mol under both the free reactants' and the products'. So once collisions have cooled it the pair can be held there, and the products may come far more slowly than this rate, which counts only free reactants."]}, "run_times": ["search over shapes, conformers and spins, with the learned potential OrbMol-v2, 4 runs (4 to 5 atoms): 13 to 17 s each on 4 vCPUs (AMD EPYC, Intel Xeon).", "ωB97X-D3(BJ) relaxations and vibrations, and single points in four functionals, in PySCF (5 atoms): 125 s on 8 vCPUs (AMD EPYC).", "ωB97X-D3(BJ) relaxations and vibrations, and single points in four functionals, in PySCF, 3 runs (4 to 5 atoms): 15 to 118 s each on 4 vCPUs (AMD EPYC).", "search for a reaction's path, with the learned potential OrbMol-v2 (9 atoms): 203 s on 16 vCPUs (AMD EPYC).", "ωB97X-D3(BJ) saddle search and vibrations, and single points in four functionals, in PySCF, 2 runs (9 atoms): 1,378 to 1,536 s each on 8 vCPUs (AMD EPYC).", "ωB97X-D3(BJ) relaxation of a complex, its vibrations, and single points in four functionals, in PySCF, 3 runs (9 atoms): 366 to 670 s each on 8 vCPUs (AMD EPYC).", "CCSD(T) in a triple-zeta basis, and MP2 in that and a quadruple-zeta one, in PySCF, 2 runs (9 atoms): 1,300 to 1,750 s each on 16 vCPUs (AMD EPYC, Intel Xeon).", "CCSD(T) in a triple-zeta basis, and MP2 in that and a quadruple-zeta one, in PySCF (5 atoms): 313 s on 8 vCPUs (AMD EPYC).", "CCSD(T) in a triple-zeta basis, and MP2 in that and a quadruple-zeta one, in PySCF, 3 runs (4 to 5 atoms): 7 to 125 s each on 4 vCPUs (AMD EPYC)."]}